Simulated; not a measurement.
{"formula": "InTa6Cl18", "space_group": "R-3", "property": "band gap", "method": {"name": "HSE06, without phonons or spin–orbit coupling, but for the values that name the coupling", "program": "dft", "known_error": "We have no test on such magnets, and in our tests on 44 magnetic insulators of 3d metals HSE06 missed the measured gap by 0.7 eV on average."}, "notes": ["Whether the gap is direct is judged in the zone of the magnetic cell, which is twice as large as the crystal's primitive cell and folds its bands.", "That is with the moments along c, and is only an estimate, since a magnet's band edges may be other states in the two methods.", "The remaining notes are on the crystal's structure and ground state.", "r²SCAN can choose the wrong magnetic order, or give one to a crystal that really has none."], "caution": "The crystal's structure or ground state is in some doubt; see the notes after the results.", "structure": {"cell": {"a": 9.3, "c": 25.055}, "sites": [["In", "3a", 0, 0, 0], ["Ta", "18f", 0.0461, 0.1991, 0.5475], ["Cl", "18f", 0.024, 0.2367, 0.9417], ["Cl", "18f", 0.0493, 0.2522, 0.1676], ["Cl", "18f", 0.0531, 0.2338, 0.3889]], "relaxed_in": "r²SCAN", "starting_structure": "a guess, made by putting other elements into another crystal's structure, and relaxing or resizing it with learned potentials"}, "values": {"band_gap_eV": 0.69, "gap_type": "indirect, but nearly direct", "least_direct_gap_eV": 0.71, "band_gap_with_spin_orbit_eV": 0.69}, "ground_state": {"method": "r²SCAN", "program": "dft", "energy_above_hull_meV_per_atom": 2, "band_gap_eV": 0.28, "band_gap_with_spin_orbit_eV": 0.28, "magnetic_order": "antiferromagnetic"}, "notes_on_the_results": {"notes": ["Spin–orbit coupling doesn't change the gap in r²SCAN on this structure, and so is taken not to change HSE06's.", "The coupling changes the ground state's gap by at most a third, and on average narrows its direct gaps by under a third of the least one, so the bands are taken not to be inverted by it.", "The remaining notes are on the crystal's structure and ground state.", "Each spin is spread over several atoms or lies between them. The spin density's absolute value adds up to 1.15 μB per formula unit, and the moments within atomic spheres, without their signs, to 0.57. The state that counts as parallel spins has a net moment of 1.00 μB per formula unit.", "The ground state's band edges weren't searched for again with spin–orbit coupling, so its gap with that may be too wide."]}, "run_times": {"this_property": ["HSE06 single point with band energies, 2 runs (50 atoms, 4 k-points, bands at 3 k-points, spin-polarised): 92 s to 3.7 min each on 32 vCPUs (Intel Xeon).", "PBEsol+U single point (50 atoms, 4 k-points, spin-polarised): 20 s on 4 vCPUs (Intel Xeon).", "HSE06 single point (50 atoms, 4 k-points, spin-polarised): 11 min on 32 vCPUs (Intel Xeon).", "Together these used 8.7 vCPU-hours."]}}